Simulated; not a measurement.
{"material": "Pbcn MgNb₂O₆(100) on R3m MoS₂(0001)", "family": "junctions of semiconductors and insulators", "design": {"substrate": "MoS2 R3m", "film": "MgNb2O6", "fit": 1}, "method": "One abrupt interface between two stoichiometric slabs in vacuum, at 0 K, with the film strained to the substrate. Indices are on the axes of each space group's standard setting. Each crystal was relaxed beforehand in r²SCAN+rVV10 in VASP. The learned potential PET-MAD ranked its faces and endings, and with D3 chose the arrangement, and but for magnetic metals and some other magnets set the film's thinning and inner displacements and each slab's far face, which DFT holds as they are. r²SCAN+rVV10 in our DFT code (PAW, 480 eV, dipole correction) relaxed up to 6 Å on each side of the interface, and the same atoms of each slab alone, for up to three pairs of endings. The values are those of the pair with the highest work of separation less the cost of its two cuts, which is the potential's less what the bare slabs gain in DFT. Band edges are those of the unstrained bulk crystals in HSE06, plus any spin–orbit shift from r²SCAN in VASP, lined up by the atoms' potentials in each slab's middle, and followed to the interface along any field there.", "check_against_measurements": {"summary": "The valence offsets were compared with published measurements on 103 pairs, whatever face was measured, and the conduction offsets on 40, many of them derived from measured gaps. They were 0.91 and 0.93 eV off (root mean square). Half of the valence offsets were within 0.38 eV, but 19 missed by over 1 eV, and the worst by 3.9 eV. Sorted afterwards, those with a face that is said to be made neutral by a partly filled plane, or with a warning of a field, did no better than predicting no change, and those with a gap of over 6 eV were about 1.2 eV off. The work and the dipole are unchecked. About a fifth of the library was added after this comparison: most of its magnets, ordered alloys and semimetals, every crystal of over 24 atoms, and those with Pr, Nd or a noble gas.", "properties": {"valence offset": {"bar": "missed, with a mean error in a change of 0.92 eV, against a bar of 0.35 and 1.76 for predicting no change", "least_change_taken_as_resolved": "0.95 eV"}, "conduction offset": {"bar": "missed, with a mean error in a change of 0.70 eV, against a bar of 0.35 and 1.42 for predicting no change", "least_change_taken_as_resolved": "0.95 eV"}}}, "known_limit": "Our DFT code often warns that a k-mesh, which is shifted off Γ, lacks the crystal's symmetry. For 107 bulk crystals with that warning, the HSE06 gaps were within 0.1 eV of VASP's. Its effect on the slabs is untested.", "warnings": ["Only those faces of MgNb₂O₆ that have small cells were tried, so it may have one of lower energy.", "Nothing tests how far the two crystals would react in time, or whether this interface could be grown. Other faces, endings or oxygen contents can give very different values."], "caution": "Some of these results are doubtful; see the notes after them.", "substrate": {"formula": "MoS2", "space_group": "R3m", "lattice_lengths_A": [3.178, 3.178, 18.608], "face": "(0001)", "cells_in_the_ending": 1, "outer_planes_before_relaxing": "S, Mo at 1.6 Å", "on_the_relaxed_bare_face": "each element's outermost atom lies at a depth of 0.0 Å for S and 1.6 Å for Mo", "hse06_gap_eV": 1.41, "r2scan_rvv10_gap_without_spin_orbit_coupling_eV": 1.02, "spin_orbit_coupling_included": true, "bare_ionisation_energy_eV": 5.74, "bare_electron_affinity_eV": 4.33}, "film": {"formula": "MgNb2O6", "space_group": "Pbcn", "lattice_lengths_A": [14.157, 5.684, 5.014], "face": "(100)", "cells_in_the_ending": 1, "outer_planes_before_relaxing": "Mg, O₄ at 1.2 Å, Nb₂ at 2.3 Å (the cut goes through a plane of Mg₂, and leaves it partly filled, with Mg)", "on_the_relaxed_bare_face": "each element's outermost atom lies at a depth of 0.0 Å for Mg, 0.6 Å for O and 1.9 Å for Nb", "note": "The lattice lengths are the unstrained crystal's, and the bare levels the strained film's.", "hse06_gap_eV": 5.18, "r2scan_rvv10_gap_without_spin_orbit_coupling_eV": 4.09, "spin_orbit_coupling_included": true, "bare_ionisation_energy_eV": 5.31, "bare_electron_affinity_eV": 0.13}, "fit": "2 cells of MgNb₂O₆(100) on 6 of MoS₂(0001), with [010] along [10-10], in 52.5 Å² and 180 atoms; the film is strained by −3.2% and −5.0% in the plane and +4.2% along its normal", "values": {"valence_offset_eV": 0.06, "conduction_offset_eV": 3.83, "work_of_separation_J_per_m2": 0.5, "shortest_distance_across_A": 2.54, "interface_dipole_eV": -0.37, "alignment": "between types I and II, as the two valence edges are nearly level"}, "standard_errors": {}, "definitions": {"valence_offset_eV": "The film's valence edge less the substrate's.", "conduction_offset_eV": "The film's conduction edge less the substrate's.", "work_of_separation_J_per_m2": "The energy to part the interface into two relaxed slabs, with the film still strained.", "shortest_distance_across_A": "The shortest distance between an atom of the substrate and one of the film.", "interface_dipole_eV": "How far joining raises the film's levels against the substrate's, from where a common vacuum level puts them."}, "search": ["the learned potential PET-MAD, with D3's dispersion, relaxed 32 placings, and has a work of separation of 0.77 J/m² for this one", "MoS₂ ends, before relaxing and in one cell of its face, in S, Mo at 1.6 Å", "MgNb₂O₆ ends, before relaxing and in one cell of its face, in Mg, O₄ at 1.2 Å, Nb₂ at 2.3 Å (the cut goes through a plane of Mg₂, and leaves it partly filled, with Mg)"], "other_endings": [], "bonding": "shortest distance across 2.54 Å (Mg–S, the film's atom first); contacts within 1.17 times their covalent radii and 0.7 Å of both atoms' shortest: Mg–S 3.8 per nm² at 2.54–2.87 Å", "structure": {"cell_A": [[0.0, 5.504, 0.0], [-9.533, 0.0, 0.0], [0.0, 0.0, 60.48]], "symbols": "S Mo S S Mo S S Mo S S Mo S S Mo S S Mo S S Mo S S Mo S S Mo S S Mo S S Mo S S Mo S S Mo S S Mo S S Mo S S Mo S S Mo S S Mo S S Mo S S Mo S S Mo S S Mo S S Mo S S Mo S Mg O O O O Nb Nb O O O O Nb Nb O O O O Mg Mg O O O O Nb Nb O O O O Nb Nb O O O O Mg Mg O O O O Nb Nb O O O O Nb Nb O O O O Mg Mg O O O O Nb Nb O O O O Nb Nb O O O O Mg Mg O O O O Nb Nb O O O O Nb Nb O O O O Mg Mg O O O O Nb Nb O O O O Nb Nb O O O O Mg", "substrate_atoms": 72, "positions_from_the_learned_potential_A": [[-4.77, 0.93, 7.65], [-4.77, 2.76, 9.21], [-4.77, 0.93, 10.76], [-6.36, 0.0, 13.8], [-6.36, 1.83, 15.35], [-6.36, 0.0, 16.91], [-6.36, 1.83, 20.0], [-4.77, 0.92, 21.55], [-6.36, 1.83, 23.11], [-4.75, 0.87, 26.12], [-4.75, 2.7, 27.69], [-4.75, 0.86, 29.24], [-6.36, 3.68, 7.65], [-6.36, 0.01, 9.21], [-6.36, 3.68, 10.76], [-7.94, 2.75, 13.8], [-7.94, 4.59, 15.35], [-7.94, 2.75, 16.91], [-7.94, 4.59, 20.0], [-6.36, 3.67, 21.55], [-7.94, 4.59, 23.11], [-6.33, 3.62, 26.12], [-6.34, 5.46, 27.67], [-6.35, 3.62, 29.23], [-1.59, 0.93, 7.65], [-1.59, 2.76, 9.21], [-1.59, 0.93, 10.76], [-3.18, 0.0, 13.8], [-3.18, 1.83, 15.35], [-3.18, 0.0, 16.91], [-3.18, 1.83, 20.0], [-1.59, 0.92, 21.55], [-3.18, 1.83, 23.11], [-1.57, 0.86, 26.13], [-1.56, 2.72, 27.68], [-1.56, 0.86, 29.18], [-3.18, 3.68, 7.65], [-3.18, 0.01, 9.21], [-3.18, 3.68, 10.76], [-4.77, 2.75, 13.8], [-4.77, 4.59, 15.35], [-4.77, 2.75, 16.91], [-4.77, 4.59, 20.0], [-3.18, 3.67, 21.55], [-4.77, 4.59, 23.11], [-3.16, 3.61, 26.12], [-3.17, 5.43, 27.68], [-3.15, 3.61, 29.25], [-7.95, 0.93, 7.65], [-7.95, 2.76, 9.21], [-7.95, 0.93, 10.76], [-0.0, 0.0, 13.8], [-0.0, 1.83, 15.35], [-9.53, 0.0, 16.91], [-0.0, 1.83, 20.0], [-7.94, 0.92, 21.55], [-9.53, 1.83, 23.11], [-7.92, 0.87, 26.11], [-7.93, 2.71, 27.67], [-7.92, 0.88, 29.22], [-0.0, 3.68, 7.65], [-0.0, 0.01, 9.21], [-0.0, 3.68, 10.76], [-1.59, 2.75, 13.8], [-1.59, 4.59, 15.35], [-1.59, 2.75, 16.91], [-1.59, 4.59, 20.0], [-0.0, 3.67, 21.55], [-1.59, 4.59, 23.11], [-9.51, 3.62, 26.11], [-9.49, 5.43, 27.67], [-9.5, 3.62, 29.24], [-8.83, 0.81, 52.83], [-8.1, 2.41, 52.31], [-5.81, 1.06, 52.28], [-5.58, 3.94, 51.82], [-7.98, 5.01, 51.85], [-8.82, 3.36, 50.97], [-6.39, 0.04, 50.91], [-7.27, 3.85, 49.69], [-0.11, 5.09, 49.67], [-0.14, 2.3, 49.57], [-7.29, 1.12, 49.56], [-6.41, 2.82, 48.29], [-8.79, 0.64, 48.27], [-7.96, 2.29, 47.34], [-5.58, 1.15, 47.34], [-5.6, 3.89, 47.09], [-7.98, 5.06, 47.09], [-8.76, 3.51, 45.92], [-6.38, 5.44, 45.92], [-0.01, 5.05, 44.75], [-7.16, 3.9, 44.75], [-7.18, 1.16, 44.51], [-0.03, 2.29, 44.51], [-8.73, 0.63, 43.56], [-6.35, 2.81, 43.56], [-5.52, 1.09, 42.33], [-7.9, 2.35, 42.33], [-7.9, 5.1, 42.14], [-5.52, 3.85, 42.14], [-6.35, 0.06, 40.91], [-8.73, 3.38, 40.9], [-0.04, 5.03, 39.96], [-7.18, 3.91, 39.96], [-7.16, 1.14, 39.72], [-0.01, 2.3, 39.72], [-6.38, 2.68, 38.55], [-8.76, 0.76, 38.55], [-7.99, 2.3, 37.38], [-5.6, 1.13, 37.38], [-5.58, 3.91, 37.13], [-7.96, 5.04, 37.13], [-8.8, 3.37, 36.16], [-6.41, 0.06, 36.18], [-7.29, 3.89, 34.92], [-0.13, 5.09, 34.93], [-0.13, 2.34, 34.79], [-7.27, 1.11, 34.8], [-6.44, 2.84, 33.48], [-8.76, 0.64, 33.52], [-7.98, 2.26, 32.63], [-5.62, 1.17, 32.6], [-5.69, 3.87, 32.24], [-8.11, 5.1, 32.21], [-6.41, 5.41, 31.42], [-4.06, 0.81, 52.83], [-3.33, 2.41, 52.31], [-1.05, 1.06, 52.28], [-0.82, 3.94, 51.82], [-3.21, 5.01, 51.85], [-4.05, 3.36, 50.97], [-1.62, 0.04, 50.91], [-2.51, 3.85, 49.69], [-4.88, 5.09, 49.67], [-4.91, 2.3, 49.57], [-2.52, 1.12, 49.56], [-1.64, 2.82, 48.29], [-4.02, 0.64, 48.27], [-3.2, 2.29, 47.34], [-0.81, 1.15, 47.34], [-0.83, 3.89, 47.09], [-3.22, 5.06, 47.09], [-4.0, 3.51, 45.92], [-1.61, 5.44, 45.92], [-4.78, 5.05, 44.75], [-2.39, 3.9, 44.75], [-2.42, 1.16, 44.51], [-4.8, 2.29, 44.51], [-3.96, 0.63, 43.56], [-1.59, 2.81, 43.56], [-0.75, 1.09, 42.33], [-3.14, 2.35, 42.33], [-3.13, 5.1, 42.14], [-0.75, 3.85, 42.14], [-1.58, 0.06, 40.91], [-3.97, 3.38, 40.9], [-4.8, 5.03, 39.96], [-2.42, 3.91, 39.96], [-2.4, 1.14, 39.72], [-4.78, 2.3, 39.72], [-1.61, 2.68, 38.55], [-4.0, 0.76, 38.55], [-3.22, 2.3, 37.38], [-0.84, 1.13, 37.38], [-0.81, 3.91, 37.13], [-3.19, 5.04, 37.13], [-4.04, 3.37, 36.16], [-1.65, 0.06, 36.18], [-2.52, 3.88, 34.92], [-4.9, 5.09, 34.93], [-4.9, 2.36, 34.77], [-2.52, 1.09, 34.8], [-1.67, 2.82, 33.5], [-4.04, 0.65, 33.52], [-3.2, 2.23, 32.63], [-0.83, 1.16, 32.64], [-0.94, 3.83, 32.23], [-3.38, 5.1, 32.23], [-1.67, 5.4, 31.53]], "relaxed_positions_A": [[-4.77, 0.93, 7.65], [-4.77, 2.76, 9.21], [-4.77, 0.93, 10.76], [-6.36, 0.0, 13.8], [-6.36, 1.83, 15.35], [-6.36, 0.0, 16.91], [-6.36, 1.83, 20.0], [-4.77, 0.92, 21.55], [-6.36, 1.83, 23.11], [-4.75, 0.86, 26.19], [-4.75, 2.69, 27.75], [-4.75, 0.86, 29.31], [-6.36, 3.68, 7.65], [-6.36, 0.01, 9.21], [-6.36, 3.68, 10.76], [-7.94, 2.75, 13.8], [-7.94, 4.59, 15.35], [-7.94, 2.75, 16.91], [-7.94, 4.59, 20.0], [-6.36, 3.67, 21.55], [-7.94, 4.59, 23.11], [-6.33, 3.61, 26.18], [-6.34, 5.45, 27.73], [-6.36, 3.6, 29.29], [-1.59, 0.93, 7.65], [-1.59, 2.76, 9.21], [-1.59, 0.93, 10.76], [-3.18, 0.0, 13.8], [-3.18, 1.83, 15.35], [-3.18, 0.0, 16.91], [-3.18, 1.83, 20.0], [-1.59, 0.92, 21.55], [-3.18, 1.83, 23.11], [-1.58, 0.86, 26.2], [-1.57, 2.71, 27.75], [-1.57, 0.86, 29.26], [-3.18, 3.68, 7.65], [-3.18, 0.01, 9.21], [-3.18, 3.68, 10.76], [-4.77, 2.75, 13.8], [-4.77, 4.59, 15.35], [-4.77, 2.75, 16.91], [-4.77, 4.59, 20.0], [-3.18, 3.67, 21.55], [-4.77, 4.59, 23.11], [-3.17, 3.61, 26.19], [-3.18, 5.43, 27.75], [-3.16, 3.61, 29.33], [-7.95, 0.93, 7.65], [-7.95, 2.76, 9.21], [-7.95, 0.93, 10.76], [0.0, 0.0, 13.8], [0.0, 1.83, 15.35], [-9.53, 0.0, 16.91], [0.0, 1.83, 20.0], [-7.94, 0.92, 21.55], [-9.53, 1.83, 23.11], [-7.93, 0.86, 26.18], [-7.94, 2.7, 27.72], [-7.93, 0.87, 29.29], [-0.0, 3.68, 7.65], [-0.0, 0.01, 9.21], [-0.0, 3.68, 10.76], [-1.59, 2.75, 13.8], [-1.59, 4.59, 15.35], [-1.59, 2.75, 16.91], [-1.59, 4.59, 20.0], [0.0, 3.67, 21.55], [-1.59, 4.59, 23.11], [-9.52, 3.61, 26.17], [-9.5, 5.43, 27.74], [-9.5, 3.61, 29.31], [-8.84, 0.83, 52.83], [-8.11, 2.43, 52.31], [-5.82, 1.09, 52.28], [-5.59, 3.97, 51.82], [-7.98, 5.04, 51.85], [-8.82, 3.39, 50.97], [-6.39, 0.06, 50.91], [-7.28, 3.87, 49.69], [-0.12, 5.12, 49.67], [-0.15, 2.33, 49.57], [-7.29, 1.14, 49.56], [-6.42, 2.85, 48.29], [-8.79, 0.66, 48.27], [-7.97, 2.31, 47.34], [-5.58, 1.18, 47.34], [-5.6, 3.91, 47.09], [-7.99, 5.08, 47.09], [-8.77, 3.54, 45.92], [-6.38, 5.46, 45.92], [-0.01, 5.08, 44.75], [-7.17, 3.92, 44.75], [-7.19, 1.19, 44.51], [-0.04, 2.31, 44.51], [-8.74, 0.66, 43.56], [-6.36, 2.84, 43.56], [-5.52, 1.12, 42.33], [-7.91, 2.37, 42.33], [-7.91, 5.12, 42.14], [-5.52, 3.87, 42.14], [-6.35, 0.09, 40.91], [-8.74, 3.41, 40.91], [-0.04, 5.06, 39.96], [-7.19, 3.94, 39.96], [-7.17, 1.17, 39.72], [-0.02, 2.33, 39.72], [-6.39, 2.71, 38.55], [-8.77, 0.78, 38.55], [-7.99, 2.33, 37.38], [-5.61, 1.16, 37.38], [-5.58, 3.93, 37.13], [-7.96, 5.06, 37.13], [-8.81, 3.39, 36.17], [-6.42, 0.08, 36.2], [-7.31, 3.93, 34.9], [-0.16, 5.09, 34.92], [-0.13, 2.36, 34.79], [-7.27, 1.15, 34.82], [-6.44, 2.87, 33.5], [-8.75, 0.66, 33.58], [-7.96, 2.27, 32.62], [-5.6, 1.21, 32.63], [-5.67, 3.86, 32.21], [-8.14, 5.11, 32.23], [-6.43, 5.43, 31.55], [-4.07, 0.83, 52.83], [-3.34, 2.43, 52.31], [-1.05, 1.09, 52.28], [-0.82, 3.97, 51.82], [-3.21, 5.04, 51.85], [-4.06, 3.39, 50.97], [-1.63, 0.06, 50.91], [-2.51, 3.87, 49.69], [-4.88, 5.12, 49.67], [-4.91, 2.33, 49.57], [-2.53, 1.14, 49.56], [-1.65, 2.85, 48.29], [-4.03, 0.66, 48.27], [-3.2, 2.31, 47.34], [-0.82, 1.18, 47.34], [-0.84, 3.91, 47.09], [-3.22, 5.08, 47.09], [-4.0, 3.54, 45.92], [-1.62, 5.46, 45.92], [-4.78, 5.08, 44.75], [-2.4, 3.92, 44.75], [-2.42, 1.19, 44.51], [-4.81, 2.31, 44.51], [-3.97, 0.66, 43.56], [-1.59, 2.84, 43.56], [-0.76, 1.12, 42.33], [-3.14, 2.37, 42.33], [-3.14, 5.12, 42.14], [-0.76, 3.87, 42.14], [-1.59, 0.09, 40.91], [-3.97, 3.41, 40.91], [-4.81, 5.06, 39.96], [-2.42, 3.94, 39.96], [-2.4, 1.17, 39.72], [-4.78, 2.33, 39.72], [-1.62, 2.71, 38.55], [-4.0, 0.78, 38.55], [-3.23, 2.33, 37.38], [-0.84, 1.16, 37.38], [-0.82, 3.93, 37.13], [-3.2, 5.06, 37.13], [-4.04, 3.39, 36.17], [-1.65, 0.09, 36.2], [-2.54, 3.92, 34.9], [-4.92, 5.09, 34.92], [-4.9, 2.37, 34.78], [-2.52, 1.14, 34.81], [-1.67, 2.85, 33.5], [-4.02, 0.67, 33.57], [-3.19, 2.27, 32.62], [-0.8, 1.2, 32.65], [-0.94, 3.83, 32.17], [-3.41, 5.14, 32.22], [-1.68, 5.44, 31.63]], "largest_force_eV_per_A": 0.04}, "notes_on_the_results": {"warnings": ["MgNb₂O₆'s bare levels, and so the dipole, are those of its partly filled plane, and may be far from a real surface's. So may the line-up, where the crystals hardly bond."]}, "run_times": ["structure search with the learned potential PET-MAD and D3 (180 atoms): 241 s on 16 vCPUs (Intel Xeon).", "r²SCAN+rVV10 potentials and edges of a bulk crystal in our DFT code, 2 runs (3 to 36 atoms): 7 to 9 s each on 16 vCPUs (AMD EPYC).", "HSE06 band edges of a bulk crystal in our DFT code (3 atoms): 17 s on 16 vCPUs (AMD EPYC).", "HSE06 band edges of a bulk crystal in our DFT code (36 atoms): 15 s on 60 vCPUs (AMD EPYC).", "r²SCAN+rVV10 relaxation of a slab in our DFT code, 3 runs (72 to 180 atoms): 52 to 1,468 s each on 16 vCPUs (Intel Xeon).", "r²SCAN+rVV10 single point of a slab in our DFT code, 3 runs (72 to 180 atoms): 48 to 275 s each on 16 vCPUs (Intel Xeon)."]}